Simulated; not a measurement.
{"property": "local vibrational modes of a defect", "host": "3C-SiC", "formula": "SiC", "defect": "B on a site of C paired with an interstitial H", "symbol": "B_C–H_i", "charge": "0", "space_group_of_the_host": "F-43m", "series": ["Local modes of an interstitial H paired with another defect, in 3C-SiC", "Local modes of B_C–H_i in 3C-SiC, by charge", "Local modes of B_C–H_i(0) across hosts"], "method": "Every value is calculated by DFT, and not measured, in the plane-wave PAW program VASP 6.6.1, and is in the meta-GGA r²SCAN unless it's under another method's name. The cell has 90 sites, on the lattice of r²SCAN in our DFT code, with one mean-value k-point, a cutoff of 500 eV and the PAW files B_GW, C_GW_new, H_GW and Si. Each run began with a rough one in PBEsol. The form and spin that it starts from were the lowest at this charge in HSE06, in a search of many sites, shapes and spins in our DFT code, on an earlier build, in which this charge is stable for some Fermi levels. That leaves out states whose carrier spreads into the host's bands. Such a search misses a lower form in about 4% of cases. r²SCAN relaxed that start, and moved each light atom (H#2 and B#1) by ±0.02 Å along three axes. The other force constants began as the perfect supercell's in r²SCAN, with guessed springs for new bonds. Those that a local mode needs were then calculated, by further moves along it, until at least 95% of it lay along calculated moves. That analysis is by our own code. To compare methods, the screened hybrid HSE06 and the GGAs PBEsol and RPBE were each set to relax the defect in that cell, and to move it there along the highest of those modes, up to three (only the highest of a degenerate set), allowing for a small change in their shape. All keep that one lattice. Each method's own would change its values. A stretch's anharmonic levels solve Schrödinger's equation on r²SCAN's curve along that mode alone. That leaves out its coupling to bends, rotation and the neighbours' own motion, which matters most for H between two atoms or in a strong hydrogen bond. There is no dispersion term, spin–orbit coupling, temperature or zero-point expansion of the lattice.", "lab_check": "For modes of H, r²SCAN passed a check against 43 measured lines, mostly stretches, in Si, Ge, III–V and II–VI compounds and oxides. Taking the anharmonic fundamental where one is given, it was 3.3% off on average and 12% at worst, and its changes between defects in one host were 15% off, with the right sign in all 61 that were over 3%. Ten of those stretches have only a harmonic value, which was 5% too high on average. With the same anharmonic shifts, HSE06 was about 4% off (mostly too high), PBEsol 6% (mostly too low) and RPBE 3%. For modes of heavier atoms, r²SCAN passed a check against 45 measured lines in semiconductors, with none in an oxide. It found no mode for one. Its harmonic values of the rest were 2.0% off on average and 9% at worst, and its changes between defects in one host were 8% off, with the right sign in 269 of the 270 that were over 3%. HSE06 was about 2% off, and PBEsol and RPBE 3 to 4% too low. Over both H and heavier atoms, 45 isotope shifts were 4.6% off. Most of the measured lines were read in abstracts, reviews and tables, and no mode in a gap of the host's bands was among them.", "known_error": "In 95 defects in oxides, nitrides and other crystals with wide gaps, a cell of about twice this size changed local modes by 0.5% on average and 2.6% at most, but for one that relaxed otherwise. A 2×2×2 k-mesh changed those of about 120 defects by 0.2% on average and 3% at most. Harder PAW files at 950 eV changed 115 defects' modes by 0.5% on average and 7% at most. Moving every atom changed three defects' by at most 0.2%. A mode near a band's edge can count as local in one cell and not in another, and one can be missed if it's weakly localised, above all in a gap, or if it lies mostly on a displaced neighbour. Under 1,000 cm⁻¹ HSE06's values, which come from its forces, are now and then rough. ", "definitions": "A local mode here lies outside the perfect crystal's phonon bands (over 1% above their top, or in a gap and 2.5% clear of them), and has at least 30% of its kinetic energy on the light atoms and their neighbours. The defect's other atoms may have modes of their own, which are given apart, and only where they were calculated and lie over 2% above the bands. The point group is that of the atoms within about 3 Å of the defect, to 0.05 Å. Modes that it makes degenerate are given as one, at their mean, since the cell's shape and its k-points can split them, and can lower the point group too. Wavenumbers are harmonic unless they're called anharmonic, and are for each element's commonest isotope. Whether a mode shows in infrared absorption or Raman scattering isn't calculated. A light atom's force constants and own wavenumbers are with every other atom held, along its three principal axes, and aren't lines of a spectrum. Its quartiles are those of the wavenumbers among which its kinetic energy along that axis is shared once all atoms move. Inside the host's bands these are rough, since they rest mostly on the perfect crystal's force constants, and are no sharp lines. A small v is a vacancy.", "structure_in_r²SCAN": {"shape": "One B lies on a 4-fold site of C, with 1 H at 1.18 Å and 4 Si at 1.94 to 2.02 Å. One H lies between the sites, with 1 B at 1.18 Å and 2 Si at 1.69 Å. Those two atoms are 1.18 Å apart.", "point_group": "C2v", "atoms_Å": {"B#1": "0.000 0.000 0.000", "H#2": "1.184 -0.004 -0.004", "Si#3": "1.112 -1.195 1.196", "Si#4": "1.111 1.196 -1.195", "Si#5": "-1.088 1.138 1.139", "Si#6": "-1.088 -1.139 -1.138"}, "largest_force_left_eV/Å": 0.003}, "electrons_in_r²SCAN": {"net_spin_μB": 0, "least_gap_within_one_spin_at_the_k_point_eV": 2.56, "energies_of_other_net_spins_above_it_unrelaxed_eV": {"2 μB": 2.55}}, "top_of_the_host's_phonon_bands_in_r²SCAN": "965 cm⁻¹, from the force constants of a perfect cell of 216 sites. Those lack the long-range field of the longest longitudinal optical waves, which may lie higher, or in a gap. Without that field a gap among the optical bands can also close, and a mode in it then isn't listed.", "local_modes": [{"r²SCAN_wavenumber_cm⁻¹": 2584, "degeneracy": 1, "lies": "168% above the host's phonon bands", "motion": "It mainly stretches B#1–H#2.", "shares_of_its_kinetic_energy": {"H#2": 0.92, "B#1": 0.08}, "moves_for_a_longest_of_1": {"B#1": "-0.09 0.00 0.00", "H#2": "1.00 0.00 0.00"}, "changes_of_bonds_with_those_moves": {"B#1–H#2": 1.09}, "direction_of_H#2's_move": "0° from a ⟨100⟩ direction", "isotopes_in_r²SCAN": [{"change": "D in place of H at H#2", "wavenumber_cm⁻¹": 1903, "shift_cm⁻¹": -680.6, "ratio_of_H's_to_D's": 1.358}, {"change": "¹⁰B in place of ¹¹B at B#1", "wavenumber_cm⁻¹": 2594, "shift_cm⁻¹": 10.1}], "anharmonic_in_r²SCAN": {"fundamental_cm⁻¹": 2483, "change_from_the_harmonic_%": -3.9, "first_overtone_cm⁻¹": 4868, "fundamental_with_D_cm⁻¹": 1848, "ratio_of_H's_to_D's": 1.343, "change_in_B#1–H#2_in_Å_and_energy_in_eV": ["-0.303 1.851", "-0.151 0.341", "0.000 0.000", "0.151 0.201", "0.303 0.635", "0.454 1.150"]}, "by_method_cm⁻¹": {"r²SCAN": 2584, "HSE06": 2594, "PBEsol": 2461, "RPBE": 2496}, "methods'_range_as_%_of_their_mean": 5.2}, {"r²SCAN_wavenumber_cm⁻¹": 1556, "degeneracy": 1, "lies": "61% above the host's phonon bands", "motion": "H#2 moves across its bond to B#1: a bend, or wag.", "shares_of_its_kinetic_energy": {"H#2": 0.95}, "moves_for_a_longest_of_1": {"H#2": "0.00 0.71 -0.71"}, "changes_of_bonds_with_those_moves": {"H#2–Si#3": 1.02, "H#2–Si#4": -1.02}, "direction_of_H#2's_move": "0° from a ⟨110⟩ direction", "isotopes_in_r²SCAN": [{"change": "D in place of H at H#2", "wavenumber_cm⁻¹": 1133, "shift_cm⁻¹": -423.2, "ratio_of_H's_to_D's": 1.374}], "by_method_cm⁻¹": {"r²SCAN": 1556, "HSE06": 1567, "PBEsol": 1592, "RPBE": 1575}, "methods'_range_as_%_of_their_mean": 2.2}, {"r²SCAN_wavenumber_cm⁻¹": 722, "degeneracy": 1, "lies": "in the gap between the host's phonon bands, from 644 to 743 cm⁻¹", "shares_of_its_kinetic_energy": {"B#1": 0.55, "Si#5": 0.08, "Si#6": 0.08, "H#2": 0.05}, "moves_for_a_longest_of_1": {"B#1": "0.99 0.00 -0.01", "H#2": "1.00 -0.01 -0.01", "Si#3": "-0.06 0.05 -0.06", "Si#4": "-0.06 -0.06 0.05", "Si#5": "-0.18 0.11 0.11", "Si#6": "-0.18 -0.11 -0.11"}, "changes_of_bonds_with_those_moves": {"B#1–Si#6": 0.78, "B#1–Si#5": 0.79, "B#1–Si#4": -0.64, "B#1–Si#3": -0.64}, "direction_of_B#1's_move": "0° from a ⟨100⟩ direction", "isotopes_in_r²SCAN": [{"change": "D in place of H at H#2", "wavenumber_cm⁻¹": 702, "shift_cm⁻¹": -19.2, "ratio_of_H's_to_D's": 1.027}, {"change": "¹⁰B in place of ¹¹B at B#1", "no_value": "It then mixes with other modes, or no longer counts as local."}], "by_method_cm⁻¹": {"r²SCAN": 722, "HSE06": 727, "PBEsol": 710, "RPBE": 717}, "methods'_range_as_%_of_their_mean": 2.4}], "light_atoms_in_r²SCAN": [{"atom": "H#2", "neighbours_Å": {"B#1": 1.184, "Si#3": 1.692, "Si#4": 1.692}, "principal_axes": [{"axis": "-1.00 0.00 0.00", "force_constant_eV/Å²": 22.9, "own_wavenumber_cm⁻¹": 2487, "quartiles_cm⁻¹": [2580, 2580, 2580]}, {"axis": "0.00 -0.71 0.71", "force_constant_eV/Å²": 8.59, "own_wavenumber_cm⁻¹": 1522, "quartiles_cm⁻¹": [1560, 1560, 1560]}, {"axis": "0.01 0.71 0.71", "force_constant_eV/Å²": 0.39, "own_wavenumber_cm⁻¹": 326, "quartiles_cm⁻¹": [170, 170, 400]}], "harmonic_zero_point_energy_saved_by_D_meV": 76}, {"atom": "B#1", "neighbours_Å": {"H#2": 1.184, "Si#6": 1.943, "Si#5": 1.943, "Si#4": 2.023, "Si#3": 2.023}, "principal_axes": [{"axis": "-1.00 0.00 0.00", "force_constant_eV/Å²": 38.7, "own_wavenumber_cm⁻¹": 978, "quartiles_cm⁻¹": [720, 720, 720]}, {"axis": "0.01 0.71 0.71", "force_constant_eV/Å²": 25.8, "own_wavenumber_cm⁻¹": 799, "quartiles_cm⁻¹": [800, 870, 880]}, {"axis": "0.00 -0.71 0.71", "force_constant_eV/Å²": 15.3, "own_wavenumber_cm⁻¹": 614, "quartiles_cm⁻¹": [570, 610, 610]}]}], "bonds_by_method_Å": {"B#1–H#2": {"r²SCAN": 1.184, "HSE06": 1.187, "PBEsol": 1.202, "RPBE": 1.196}}, "host_crystal": {"primitive_cell_Å": ["2.1783 -2.1783 0.0000", "-2.1783 0.0000 -2.1783", "2.1783 2.1783 0.0000"], "supercell_matrices": {"90 sites": [[1, 2, 4], [-1, 3, 1], [-4, -3, -2]]}}, "run_times": ["r²SCAN relaxation, force constants and local modes, in VASP, in the small cell (91 atoms): 1,064 s on 16 vCPUs (AMD EPYC).", "HSE06 relaxation and displacements, in VASP, in the small cell (91 atoms): 1,296 s on 16 vCPUs (AMD EPYC).", "PBEsol relaxation and displacements, in VASP, in the small cell (91 atoms): 206 s on 16 vCPUs (Intel Xeon).", "RPBE relaxation and displacements, in VASP, in the small cell (91 atoms): 183 s on 16 vCPUs (AMD EPYC).", "r²SCAN single point at another spin, in VASP, in the small cell (91 atoms): 169 s on 16 vCPUs (AMD EPYC)."]}